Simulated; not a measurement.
{"series": "Wet etching by HF with H₃PO₄, with 3 further water molecules: SiF₃ bound to SiH₃ through a bridge", "what_changes": "the bridge", "about": "These values are gathered from the members' own records, and the series may have further members that aren't given here. A pair of members is compared in the methods that have both. The methods disagree on it if two put it in opposite orders, each by more than any stated margin, and it's otherwise too close to tell if one is within that margin. Signs are counted likewise. A percentage is null where the mean size is within the margin. Agreement between methods doesn't show that they're right.", "quantities": [{"quantity": "the free-energy barrier at 25 °C, in kJ/mol, as the largest rise from the separate reactants, their complex or an intermediate", "methods_and_checks": ["Each cluster is a free molecule, whose name gives the bond that breaks after a dash, or as atoms 1 and 2 of its SMILES, and one step's rate isn't a film's etch rate. The functionals' values are def2-TZVPD single points by PySCF 2.15.1, in SMD water unless another continuum is named, on B3LYP-D4's structures, which a learned potential proposed, and with B3LYP-D4's vibrations. Any CCSD(T) is Psi4 1.11's DLPNO, with MP2's correction to the basis limit and ωB97M-V's solvation. The separate reactants are the cluster alone, and the etchant with its waters, each at 1 mol/L but for water, which is pure. Every method's barrier is along the path whose top is the lowest found by ωB97M-V, though it may start from a minimum beside that path, and every method's highest free energy is on that same path, which needn't be the lowest by the other methods. These calculations missed their check against measurements. ωB97M-V's barriers are 13 kJ/mol (17%) off on average for molecules in water, and order 49 of 53 clearly different pairs rightly, but its differences are about as far off as the measured ones are large. Against films' etch rates it's 27 kJ/mol (30%) off for Si, Ge and their compounds, and 44 (54%) too low for metals' oxides. It orders only 24 of 35 clear pairs of films rightly, and wrongly makes nitride faster than silica in dilute HF, and Ge slower than Si in H₂O₂.", "The etchant's parts start together, and the cost of bringing them together from a dilute bath is left out."], "members": [{"member": "SiF₃–OSiH₃", "note": "Associative. Its zero leaves out the coming together of HF and H₃PO₄ from a dilute bath, whose free energy is +3 kJ/mol by ωB97M-V at 1 mol/L, from three waters round each.", "ωB97M-V": 37.3, "PBE0-D3(BJ)": 40.8, "r²SCAN-D4": 37.1, "LC-ωPBE-D3(BJ)": 39.7, "ωB97M-V in C-PCM": 50.6}, {"member": "SiF₃–NHSiH₃", "note": "Associative. Its zero leaves out the coming together of HF and H₃PO₄ from a dilute bath, whose free energy is +3 kJ/mol by ωB97M-V at 1 mol/L, from three waters round each. Its record lists a doubt.", "ωB97M-V": 54.6, "PBE0-D3(BJ)": 52.1, "r²SCAN-D4": 51.1, "LC-ωPBE-D3(BJ)": 58.9, "ωB97M-V in C-PCM": 56.7}, {"member": "SiF₃–N(SiH₃)₂", "note": "Associative. Its zero leaves out the coming together of HF and H₃PO₄ from a dilute bath, whose free energy is +3 kJ/mol by ωB97M-V at 1 mol/L, from three waters round each. Its record lists a doubt.", "PBE0-D3(BJ)": 36.3, "r²SCAN-D4": 30.4, "LC-ωPBE-D3(BJ)": 33.5, "ωB97M-V in C-PCM": 43.0}]}, {"quantity": "the path's highest free energy above the separate reactants at 25 °C, in kJ/mol", "methods_and_checks": ["Each cluster is a free molecule, whose name gives the bond that breaks after a dash, or as atoms 1 and 2 of its SMILES, and one step's rate isn't a film's etch rate. The functionals' values are def2-TZVPD single points by PySCF 2.15.1, in SMD water unless another continuum is named, on B3LYP-D4's structures, which a learned potential proposed, and with B3LYP-D4's vibrations. Any CCSD(T) is Psi4 1.11's DLPNO, with MP2's correction to the basis limit and ωB97M-V's solvation. The separate reactants are the cluster alone, and the etchant with its waters, each at 1 mol/L but for water, which is pure. Every method's barrier is along the path whose top is the lowest found by ωB97M-V, though it may start from a minimum beside that path, and every method's highest free energy is on that same path, which needn't be the lowest by the other methods. These calculations missed their check against measurements. ωB97M-V's barriers are 13 kJ/mol (17%) off on average for molecules in water, and order 49 of 53 clearly different pairs rightly, but its differences are about as far off as the measured ones are large. Against films' etch rates it's 27 kJ/mol (30%) off for Si, Ge and their compounds, and 44 (54%) too low for metals' oxides. It orders only 24 of 35 clear pairs of films rightly, and wrongly makes nitride faster than silica in dilute HF, and Ge slower than Si in H₂O₂.", "The etchant's parts start together, and the cost of bringing them together from a dilute bath is left out."], "members": [{"member": "SiF₃–OSiH₃", "ωB97M-V": 37.3, "PBE0-D3(BJ)": 40.2, "r²SCAN-D4": 31.3, "LC-ωPBE-D3(BJ)": 38.0, "ωB97M-V in C-PCM": 50.6}, {"member": "SiF₃–NHSiH₃", "ωB97M-V": 34.3, "r²SCAN-D4": 22.7, "LC-ωPBE-D3(BJ)": 31.3}, {"member": "SiF₃–N(SiH₃)₂", "PBE0-D3(BJ)": 36.3, "r²SCAN-D4": 30.4, "LC-ωPBE-D3(BJ)": 33.5, "ωB97M-V in C-PCM": 43.0}]}]}